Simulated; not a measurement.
{"step": "N(CH3)2* → CH3NCH2* + H*", "face": "C54-TiSi₂(111)", "method": "r²SCAN+rVV10 single points in two plane-wave PAW programs, our DFT code and VASP 6.6.1 (at 600 eV, mostly on its GW or hard potentials, with real-space projectors and from a rough start in RPBE), on a saddle and the minima on its two sides, as rev-vdW-DF2 made them from a learned potential's path. They share the slab of 72 atoms, the k-mesh and the smearing. Both values are without spin, so that they can be compared. rev-vdW-DF2 found no moment at the saddle, though r²SCAN may have a lower, magnetic state. The minima needn't be the lowest states of the reactants and products, and a star marks what is adsorbed. This tests the programs, and says nothing of the functional's own error.", "bonded": {"before": "N to 1 Si and 1 Ti", "top": "N to 1 Si and 1 Ti; C to 1 Ti; H to 1 Si and 1 Ti", "after": "N to 1 Si and 1 Ti; C to 1 Si; H to 1 Si and 2 Ti"}, "top_above_the_minimum_before_it_eV": {"our DFT code": 1.286, "VASP": 1.286, "difference": "0.000 eV, 0.0% of their mean size"}, "top_above_the_minimum_after_it_eV": {"our DFT code": 0.745, "VASP": 0.753, "difference": "0.008 eV, 1.1% of their mean size"}, "run_times": ["r²SCAN+rVV10 single point on a slab in our DFT code, with a search for lower electronic states, 3 runs (81 atoms): 164 to 190 s each on 16 vCPUs (AMD EPYC)."]}